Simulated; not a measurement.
{"material": "Fd-3m La₂Hf₂O₇(110) on Fm-3m Li₂Te(110)", "family": "junctions of semiconductors and insulators", "design": {"substrate": "Li2Te", "film": "La2Hf2O7", "fit": 1}, "method": "One abrupt interface between two stoichiometric slabs in vacuum, at 0 K, with the film strained to the substrate. Indices are on the axes of each space group's standard setting. Each crystal was relaxed beforehand in r²SCAN+rVV10 in VASP. The learned potential PET-MAD ranked its faces and endings, and with D3 chose the arrangement, and but for magnetic metals and some other magnets set the film's thinning and inner displacements and each slab's far face, which DFT holds as they are. r²SCAN+rVV10 in our DFT code (PAW, 480 eV, dipole correction) relaxed up to 6 Å on each side of the interface, and the same atoms of each slab alone, for up to three pairs of endings. The values are those of the pair with the highest work of separation less the cost of its two cuts, which is the potential's less what the bare slabs gain in DFT. Band edges are those of the unstrained bulk crystals in HSE06, plus any spin–orbit shift from r²SCAN in VASP, lined up by the atoms' potentials in each slab's middle, and followed to the interface along any field there.", "check_against_measurements": {"summary": "The valence offsets were compared with published measurements on 103 pairs, whatever face was measured, and the conduction offsets on 40, many of them derived from measured gaps. They were 0.91 and 0.93 eV off (root mean square). Half of the valence offsets were within 0.38 eV, but 19 missed by over 1 eV, and the worst by 3.9 eV. Sorted afterwards, those with a face that is said to be made neutral by a partly filled plane, or with a warning of a field, did no better than predicting no change, and those with a gap of over 6 eV were about 1.2 eV off. The work and the dipole are unchecked. About a fifth of the library was added after this comparison: most of its magnets, ordered alloys and semimetals, every crystal of over 24 atoms, and those with Pr, Nd or a noble gas.", "properties": {"valence offset": {"bar": "missed, with a mean error in a change of 0.92 eV, against a bar of 0.35 and 1.76 for predicting no change", "least_change_taken_as_resolved": "0.95 eV"}, "conduction offset": {"bar": "missed, with a mean error in a change of 0.70 eV, against a bar of 0.35 and 1.42 for predicting no change", "least_change_taken_as_resolved": "0.95 eV"}}}, "known_limit": "Our DFT code often warns that a k-mesh, which is shifted off Γ, lacks the crystal's symmetry. For 107 bulk crystals with that warning, the HSE06 gaps were within 0.1 eV of VASP's. Its effect on the slabs is untested.", "warnings": ["Nothing tests how far the two crystals would react in time, or whether this interface could be grown. Other faces, endings or oxygen contents can give very different values."], "caution": "Some of these results are doubtful; see the notes after them.", "substrate": {"formula": "Li2Te", "space_group": "Fm-3m", "lattice_lengths_A": [6.484, 6.484, 6.484], "face": "(110)", "cells_in_the_ending": 1, "outer_planes_before_relaxing": "Li₂Te, Li₂Te at 2.3 Å", "on_the_relaxed_bare_face": "each element's outermost atom lies at a depth of 0.0 Å for Te and 0.2 Å for Li", "hse06_gap_eV": 2.92, "r2scan_rvv10_gap_without_spin_orbit_coupling_eV": 2.86, "spin_orbit_coupling_included": true, "bare_ionisation_energy_eV": 5.32, "bare_electron_affinity_eV": 2.4}, "film": {"formula": "La2Hf2O7", "space_group": "Fd-3m", "lattice_lengths_A": [10.736, 10.736, 10.736], "face": "(110)", "cells_in_the_ending": 1, "outer_planes_before_relaxing": "O₂, LaHf at 0.3 Å, O₂ at 0.7 Å, La₂Hf₂O₆ at 2.2 Å (the cut goes through a plane of O₄, and leaves it partly filled, with O₂)", "on_the_relaxed_bare_face": "each element's outermost atom lies at a depth of 0.0 Å for O, 0.2 Å for La and 0.3 Å for Hf", "note": "The lattice lengths are the unstrained crystal's, and the bare levels the strained film's.", "hse06_gap_eV": 5.9, "r2scan_rvv10_gap_without_spin_orbit_coupling_eV": 4.76, "spin_orbit_coupling_included": true, "bare_ionisation_energy_eV": 6.78, "bare_electron_affinity_eV": 0.87}, "fit": "1 cell of La₂Hf₂O₇(110) on 3 of Li₂Te(110), with [1-10] along [1-1-2], in 89.2 Å² and 182 atoms; the film is strained by +4.6% and +4.6% in the plane and −2.9% along its normal", "values": {"valence_offset_eV": -2.11, "conduction_offset_eV": 0.88, "work_of_separation_J_per_m2": 0.63, "shortest_distance_across_A": 1.83, "interface_dipole_eV": -0.65, "alignment": "straddling (type I), with the lower conduction edge in Li₂Te and the higher valence edge in Li₂Te"}, "standard_errors": {}, "definitions": {"valence_offset_eV": "The film's valence edge less the substrate's.", "conduction_offset_eV": "The film's conduction edge less the substrate's.", "work_of_separation_J_per_m2": "The energy to part the interface into two relaxed slabs, with the film still strained.", "shortest_distance_across_A": "The shortest distance between an atom of the substrate and one of the film.", "interface_dipole_eV": "How far joining raises the film's levels against the substrate's, from where a common vacuum level puts them."}, "search": ["the learned potential PET-MAD, with D3's dispersion, relaxed 32 placings, and has a work of separation of 0.63 J/m² for this one", "Li₂Te ends, before relaxing and in one cell of its face, in Li₂Te, Li₂Te at 2.3 Å", "La₂Hf₂O₇ ends, before relaxing and in one cell of its face, in O₂, LaHf at 0.3 Å, O₂ at 0.7 Å, La₂Hf₂O₆ at 2.2 Å (the cut goes through a plane of O₄, and leaves it partly filled, with O₂)"], "other_endings": [], "bonding": "shortest distance across 1.83 Å (O–Li, the film's atom first); contacts within 1.17 times their covalent radii and 0.7 Å of both atoms' shortest: O–Li 4.5 per nm² at 1.83–2.07 Å, Hf–Te 1.1 per nm² at 3.06 Å, La–Te 2.2 per nm² at 3.44–3.55 Å, La–Li 1.1 per nm² at 3.86 Å", "structure": {"cell_A": [[4.585, 6.484, 0.0], [-9.17, 6.484, 0.0], [0.0, 0.0, 50.4]], "symbols": "Li Li Te Li Li Te Li Li Te Li Li Te Li Li Te Li Li Te Li Li Te Li Li Te Li Li Te Li Li Te Li Li Te Li Li Te Li Li Te Li Li Te Li Li Te Li Li Te Li Li Te Li Li Te Li Li Te Li Li Te Li Li Te Li Li Te Li Li Te Li Li Te O O La Hf O O La La Hf Hf O O O O O O O O O O La La Hf Hf O O O O La La Hf Hf O O O O O O O O O O La La Hf Hf O O O O La La Hf Hf O O O O O O O O O O La La Hf Hf O O O O La La Hf Hf O O O O O O O O O O La La Hf Hf O O O O La La Hf Hf O O O O O O O O La Hf O O", "substrate_atoms": 72, "positions_from_the_learned_potential_A": [[-4.58, 11.16, 7.1], [-4.58, 8.29, 7.09], [-2.28, 9.73, 6.92], [-2.29, 8.13, 9.2], [-2.29, 11.32, 9.2], [-4.58, 6.48, 9.18], [-4.58, 11.35, 11.49], [-4.58, 8.1, 11.49], [-2.29, 9.73, 11.49], [-2.29, 8.1, 13.78], [-2.29, 11.35, 13.78], [-4.58, 6.48, 13.78], [-4.58, 11.35, 16.07], [-4.58, 8.1, 16.07], [-2.29, 9.73, 16.07], [-2.29, 8.1, 18.37], [-6.88, 4.86, 18.37], [-4.58, 6.48, 18.37], [-4.71, 11.3, 20.64], [-4.52, 8.29, 20.48], [-2.29, 9.83, 20.72], [-2.26, 8.05, 23.38], [-6.91, 6.29, 21.18], [-4.55, 6.56, 22.47], [0.01, 4.67, 7.1], [0.01, 1.81, 7.09], [-6.87, 9.73, 6.92], [-6.88, 8.13, 9.2], [2.29, 4.84, 9.2], [-9.17, 6.48, 9.18], [-0.0, 4.86, 11.49], [-0.0, 1.62, 11.49], [2.29, 3.24, 11.49], [-6.88, 8.1, 13.78], [2.29, 4.86, 13.78], [-0.0, 0.0, 13.78], [0.0, 4.86, 16.07], [0.0, 1.62, 16.07], [2.29, 3.24, 16.07], [-6.88, 8.1, 18.37], [2.29, 4.86, 18.37], [-0.0, 0.0, 18.37], [0.1, 4.92, 20.78], [-0.06, 1.69, 20.6], [2.25, 3.2, 20.61], [-7.31, 8.65, 23.51], [2.69, 4.66, 23.06], [0.01, 0.06, 22.78], [-4.58, 4.67, 7.1], [0.01, 8.29, 7.09], [-2.28, 3.24, 6.92], [-2.29, 1.65, 9.2], [-2.29, 4.84, 9.2], [0.0, 6.48, 9.18], [-4.58, 4.86, 11.49], [0.0, 8.1, 11.49], [-2.29, 3.24, 11.49], [-2.29, 1.62, 13.78], [-2.29, 4.86, 13.78], [0.0, 6.48, 13.78], [-4.58, 4.86, 16.07], [-0.0, 8.1, 16.07], [-2.29, 3.24, 16.07], [-2.29, 1.62, 18.37], [-2.29, 4.86, 18.37], [-0.0, 6.48, 18.37], [-4.53, 4.73, 20.51], [-0.09, 8.02, 20.84], [-2.29, 3.21, 20.68], [2.25, 7.83, 22.81], [-2.23, 5.18, 22.57], [0.06, 6.39, 23.19], [-6.95, 7.36, 43.46], [-5.25, 10.2, 43.48], [-6.88, 5.1, 43.22], [-5.07, 8.26, 43.13], [-3.01, 8.5, 42.88], [-4.72, 6.01, 42.9], [3.09, 4.83, 41.57], [0.67, 1.63, 41.42], [-1.78, 8.22, 41.33], [-3.92, 5.08, 41.28], [-3.66, 12.11, 41.48], [0.94, 3.95, 41.33], [-2.18, 6.18, 41.24], [-1.06, 10.25, 41.52], [-5.67, 8.62, 41.35], [2.94, 7.4, 41.47], [-2.93, 8.74, 39.83], [-0.11, 7.63, 40.16], [-2.89, 3.69, 40.15], [-4.84, 6.01, 39.83], [-0.36, 5.0, 39.83], [-2.82, 11.4, 39.5], [-5.08, 8.19, 39.48], [1.99, 8.05, 39.75], [-7.04, 7.61, 39.23], [-0.6, 2.08, 39.25], [2.11, 6.02, 39.22], [-5.17, 10.25, 39.24], [-3.83, 4.88, 37.75], [-1.53, 8.13, 37.75], [0.76, 1.64, 37.75], [3.05, 4.89, 37.75], [-1.57, 5.72, 37.75], [-1.5, 10.54, 37.75], [-4.26, 12.49, 37.74], [1.19, 3.77, 37.75], [1.17, 8.65, 37.75], [-4.24, 7.6, 37.75], [-0.61, 2.15, 36.24], [-7.04, 7.63, 36.24], [-5.19, 10.24, 36.24], [2.12, 6.01, 36.24], [-2.68, 11.37, 35.9], [-0.39, 4.88, 35.9], [1.9, 8.13, 35.9], [-4.97, 8.13, 35.9], [-0.16, 7.62, 35.57], [-2.91, 8.63, 35.57], [-4.76, 6.01, 35.57], [-2.9, 3.76, 35.57], [3.05, 4.88, 34.06], [0.76, 1.64, 34.06], [-1.53, 8.13, 34.06], [-3.83, 4.89, 34.06], [-3.86, 12.2, 34.06], [0.79, 4.05, 34.06], [-1.97, 6.0, 34.06], [-1.1, 10.25, 34.06], [-5.71, 8.65, 34.06], [2.64, 7.6, 34.06], [-2.91, 8.63, 32.55], [-0.16, 7.63, 32.55], [-2.9, 3.76, 32.55], [-4.76, 6.01, 32.55], [-0.39, 4.88, 32.22], [-2.68, 11.37, 32.21], [-4.97, 8.13, 32.21], [1.91, 8.13, 32.22], [-7.04, 7.62, 31.88], [-0.61, 2.15, 31.88], [2.12, 6.01, 31.88], [-5.19, 10.24, 31.88], [-3.76, 4.59, 30.41], [-1.68, 8.07, 30.47], [0.73, 1.67, 30.39], [2.98, 4.88, 30.39], [-1.56, 5.66, 30.32], [-1.5, 10.45, 30.41], [-4.24, 12.48, 30.37], [1.25, 3.71, 30.47], [1.24, 8.61, 30.29], [-4.16, 7.77, 30.38], [-0.63, 2.04, 28.89], [-7.04, 7.69, 28.82], [-5.17, 10.25, 28.96], [2.04, 5.98, 28.86], [-2.88, 11.34, 28.63], [-0.41, 5.08, 28.2], [1.99, 8.02, 28.34], [-5.08, 8.2, 28.64], [-0.06, 7.63, 27.82], [-2.85, 8.75, 28.25], [-4.82, 5.98, 28.47], [-2.83, 3.69, 28.03], [3.01, 4.85, 26.55], [0.61, 1.56, 26.73], [-1.72, 8.24, 26.74], [-3.94, 5.09, 26.98], [-3.74, 12.0, 26.62], [0.91, 3.91, 26.79], [-2.2, 6.21, 26.87], [-0.98, 10.25, 26.58], [-5.31, 8.9, 26.78], [2.95, 7.33, 26.66], [-2.9, 8.65, 25.07], [-4.78, 6.19, 25.56], [-6.78, 5.19, 24.86], [-5.01, 8.25, 24.98], [-6.97, 7.49, 24.96], [-5.89, 9.92, 24.3]], "relaxed_positions_A": [[-4.58, 11.16, 7.1], [-4.58, 8.29, 7.09], [-2.28, 9.73, 6.92], [-2.29, 8.13, 9.2], [-2.29, 11.32, 9.2], [-4.58, 6.48, 9.18], [-4.58, 11.35, 11.49], [-4.58, 8.1, 11.49], [-2.29, 9.73, 11.49], [-2.29, 8.1, 13.78], [-2.29, 11.35, 13.78], [-4.58, 6.48, 13.78], [-4.58, 11.35, 16.07], [-4.58, 8.1, 16.07], [-2.29, 9.73, 16.07], [-2.29, 8.1, 18.37], [-6.88, 4.86, 18.37], [-4.58, 6.48, 18.37], [-4.7, 11.3, 20.64], [-4.51, 8.28, 20.49], [-2.29, 9.85, 20.76], [-2.27, 8.05, 23.39], [-6.9, 6.36, 21.18], [-4.54, 6.55, 22.48], [0.01, 4.67, 7.1], [0.01, 1.81, 7.09], [-6.87, 9.73, 6.92], [-6.88, 8.13, 9.2], [2.29, 4.84, 9.2], [-9.17, 6.48, 9.18], [0.0, 4.86, 11.49], [0.0, 1.62, 11.49], [2.29, 3.24, 11.49], [-6.88, 8.1, 13.78], [2.29, 4.86, 13.78], [0.0, 0.0, 13.78], [0.0, 4.86, 16.07], [0.0, 1.62, 16.07], [2.29, 3.24, 16.07], [-6.88, 8.1, 18.37], [2.29, 4.86, 18.37], [0.0, 0.0, 18.37], [0.1, 4.92, 20.78], [-0.06, 1.69, 20.59], [2.26, 3.18, 20.64], [-7.32, 8.66, 23.54], [2.74, 4.63, 23.07], [0.0, 0.07, 22.77], [-4.58, 4.67, 7.1], [0.01, 8.29, 7.09], [-2.28, 3.24, 6.92], [-2.29, 1.65, 9.2], [-2.29, 4.84, 9.2], [0.0, 6.48, 9.18], [-4.58, 4.86, 11.49], [0.0, 8.1, 11.49], [-2.29, 3.24, 11.49], [-2.29, 1.62, 13.78], [-2.29, 4.86, 13.78], [0.0, 6.48, 13.78], [-4.58, 4.86, 16.07], [0.0, 8.1, 16.07], [-2.29, 3.24, 16.07], [-2.29, 1.62, 18.37], [-2.29, 4.86, 18.37], [0.0, 6.48, 18.37], [-4.53, 4.73, 20.5], [-0.1, 8.03, 20.83], [-2.3, 3.22, 20.68], [2.25, 7.84, 22.79], [-2.25, 5.16, 22.6], [0.04, 6.4, 23.2], [-6.94, 7.36, 43.48], [-5.24, 10.2, 43.49], [-6.87, 5.09, 43.24], [-5.07, 8.25, 43.15], [-3.0, 8.49, 42.89], [-4.71, 6.0, 42.91], [3.1, 4.83, 41.58], [0.68, 1.63, 41.44], [-1.78, 8.22, 41.34], [-3.91, 5.07, 41.29], [-3.65, 12.11, 41.5], [0.95, 3.94, 41.35], [-2.17, 6.17, 41.25], [-1.06, 10.24, 41.54], [-5.67, 8.62, 41.36], [2.95, 7.4, 41.48], [-2.92, 8.74, 39.84], [-0.1, 7.63, 40.17], [-2.88, 3.69, 40.16], [-4.83, 6.01, 39.84], [-0.35, 5.0, 39.84], [-2.81, 11.39, 39.52], [-5.07, 8.18, 39.49], [1.99, 8.05, 39.77], [-7.03, 7.61, 39.24], [-0.6, 2.08, 39.26], [2.12, 6.02, 39.24], [-5.16, 10.24, 39.25], [-3.82, 4.88, 37.76], [-1.52, 8.12, 37.76], [0.77, 1.64, 37.76], [3.06, 4.88, 37.76], [-1.56, 5.72, 37.76], [-1.49, 10.53, 37.76], [-4.25, 12.48, 37.76], [1.2, 3.77, 37.77], [1.18, 8.64, 37.76], [-4.23, 7.6, 37.76], [-0.61, 2.14, 36.25], [-7.03, 7.62, 36.25], [-5.18, 10.24, 36.25], [2.13, 6.01, 36.25], [-2.67, 11.36, 35.92], [-0.38, 4.88, 35.92], [1.91, 8.12, 35.92], [-4.96, 8.12, 35.92], [-0.15, 7.62, 35.58], [-2.9, 8.63, 35.59], [-4.75, 6.01, 35.58], [-2.89, 3.75, 35.58], [3.06, 4.88, 34.07], [0.77, 1.64, 34.07], [-1.53, 8.12, 34.07], [-3.82, 4.88, 34.07], [-3.85, 12.2, 34.07], [0.8, 4.05, 34.07], [-1.96, 6.0, 34.07], [-1.09, 10.25, 34.08], [-5.7, 8.64, 34.07], [2.65, 7.6, 34.07], [-2.9, 8.63, 32.56], [-0.15, 7.62, 32.57], [-2.89, 3.75, 32.57], [-4.75, 6.01, 32.56], [-0.38, 4.88, 32.23], [-2.67, 11.36, 32.23], [-4.96, 8.12, 32.23], [1.92, 8.12, 32.23], [-7.03, 7.62, 31.9], [-0.61, 2.14, 31.9], [2.13, 6.01, 31.9], [-5.18, 10.24, 31.9], [-3.75, 4.62, 30.43], [-1.62, 8.08, 30.47], [0.74, 1.68, 30.4], [2.99, 4.89, 30.4], [-1.55, 5.67, 30.34], [-1.49, 10.45, 30.43], [-4.23, 12.47, 30.37], [1.27, 3.71, 30.49], [1.22, 8.61, 30.32], [-4.15, 7.74, 30.4], [-0.64, 2.05, 28.91], [-7.04, 7.69, 28.83], [-5.2, 10.25, 28.95], [2.04, 5.98, 28.88], [-2.82, 11.34, 28.62], [-0.43, 5.06, 28.21], [1.99, 8.02, 28.35], [-5.07, 8.2, 28.66], [-0.08, 7.63, 27.86], [-2.87, 8.76, 28.27], [-4.83, 5.97, 28.47], [-2.84, 3.69, 28.04], [3.03, 4.81, 26.61], [0.63, 1.56, 26.76], [-1.73, 8.24, 26.77], [-3.95, 5.08, 26.98], [-3.73, 11.99, 26.62], [0.91, 3.9, 26.81], [-2.22, 6.21, 26.89], [-1.01, 10.25, 26.61], [-5.32, 8.85, 26.79], [2.94, 7.35, 26.67], [-2.9, 8.65, 25.08], [-4.79, 6.17, 25.55], [-6.8, 5.17, 24.85], [-5.01, 8.23, 24.99], [-6.98, 7.49, 24.97], [-5.89, 9.91, 24.34]], "largest_force_eV_per_A": 0.059}, "notes_on_the_results": {"warnings": ["In the slab of La₂Hf₂O₇, the elements' potentials have shifted from the bulk's by amounts that differ by 0.51 eV, and their mean places its edges.", "La₂Hf₂O₇'s bare levels, and so the dipole, are those of its partly filled plane, and may be far from a real surface's. So may the line-up, where the crystals hardly bond.", "The joined cell has rearranged, moving an atom of Li in Li₂Te by 2.3 Å, and another search could end elsewhere."]}, "run_times": ["structure search with the learned potential PET-MAD and D3 (182 atoms): 533 s on 16 vCPUs (AMD EPYC).", "r²SCAN+rVV10 potentials and edges of a bulk crystal in our DFT code, 2 runs (3 to 22 atoms): 5 to 9 s each on 16 vCPUs (AMD EPYC).", "HSE06 band edges of a bulk crystal in our DFT code (3 atoms): 6 s on 16 vCPUs (Intel Xeon).", "HSE06 band edges of a bulk crystal in our DFT code (22 atoms): 20 s on 60 vCPUs (AMD EPYC).", "r²SCAN+rVV10 relaxation of a slab in our DFT code, 3 runs (72 to 182 atoms): 159 to 747 s each on 16 vCPUs (Intel Xeon).", "r²SCAN+rVV10 single point of a slab in our DFT code, 3 runs (72 to 182 atoms): 72 to 213 s each on 16 vCPUs (AMD EPYC, Intel Xeon)."]}